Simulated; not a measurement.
{"formula": "GdLuS3", "space_group": "Cmcm", "property": "magnetic ground state among collinear orders", "method": {"name": "r²SCAN", "program": "dft", "known_error": "On compounds whose moments are Gd's in our tests, it told rightly whether a magnet has a net moment or is an antiferromagnet in 74 of 88, and gave a net moment to 14 of the 68 antiferromagnets. Its competing phases and elements may have used any of our builds. Put on one zero, their energies agreed within 0.13 meV per atom in nine of ten, but about one magnetic run in fifty ended in another state."}, "notes": ["The moments are spins alone, and a site's is that within a sphere whose radius is about 0.4 of its atom's shortest bond."], "caution": "Some of these results are doubtful; see the notes after them.", "values": {"magnetic_order": "ferromagnetic", "kind_of_order_is_decided_in_this_method": false, "net_moment_μB_per_formula_unit": 7.0, "magnetisation_T": 0.73, "site_moments_μB": {"Gd": 6.97}, "list_of_orders": [{"order": "spins opposed in none of the Gd–Gd pairs at 3.80 Å, none at 5.08 Å and all at 6.51 Å", "energy_meV_per_magnetic_atom": 0.0}, {"order": "parallel spins", "energy_meV_per_magnetic_atom": 0}, {"order": "spins opposed in none of the Gd–Gd pairs at 3.80 Å, half at 5.08 Å and none at 6.51 Å", "energy_meV_per_magnetic_atom": 0.3}, {"order": "spins opposed in none of the Gd–Gd pairs at 3.80 Å, half at 5.08 Å and all at 6.51 Å", "energy_meV_per_magnetic_atom": 0.4}, {"order": "spins opposed in all of the Gd–Gd pairs at 3.80 Å, half at 5.08 Å and half at 6.51 Å", "energy_meV_per_magnetic_atom": 0.6}]}, "structure": {"cell": {"a": 3.8, "b": 12.446, "c": 9.416}, "sites": [["Gd", "4c", 0, 0.2516, 0.25], ["Lu", "4a", 0, 0, 0], ["S", "4c", 0, 0.9086, 0.25], ["S", "8f", 0, 0.3571, 0.5666]], "relaxed_in": "r²SCAN", "starting_structure": "a guess, made by putting other elements into another crystal's structure, and relaxing or resizing it with learned potentials"}, "ground_state": {"method": "r²SCAN", "program": "dft", "energy_above_hull_meV_per_atom": 6}, "notes_on_the_results": {"notes": ["By their coarse meshes of k-points, the list's energies can be several meV off.", "The lowest orders that were compared lie within 1 meV per magnetic atom of each other, so in this method the crystal would order only below about 10 K, if at all, unless other pairs of spins couple more strongly.", "The crystal lies 6 meV per atom above another structure of this formula, one built by analogy with a form of SmLuSe₃, in space group P2_1/m.", "The magnetic order is undecided, since the lowest states are too close to rank with confidence. One of them has opposed spins and no net moment, and the values are for another.", "This is the lowest state found from eight collinear starts. The list's distances and energies, per Gd, are from rougher runs with fewer k-points, on the structure relaxed from parallel spins. With the full k-points, and relaxed only where that promised a gain, the best other state lies within 0.1 meV per Gd of it. The gap depends on the order: in r²SCAN and on the same k-points, another state, with opposed spins and no net moment, has a gap that is 0.09 eV wider. The list leaves out further states, from +0.6 up.", "At its size, the gap in r²SCAN is typically 20 to 40% too narrow, by our tests, and can be under half the real one."]}}